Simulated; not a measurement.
{"subject": "Diffusion of P in place of Si, with one Si vacancy, along the coincidence interface of tetragonal MoSi2(110) with N-terminated TiN(111)", "series": ["Vacancies, alone or with a guest, diffusing along the coincidence interface of tetragonal MoSi2(110) with N-terminated TiN(111), in which the moving element changes", "Diffusion of P in place of Si, with one Si vacancy, along interfaces of MoSi2 (C11b), in which the liner or cap changes"], "method": "Plane-wave PAW r²SCAN, at a cutoff of 510 eV, with no spin–orbit coupling, zero-point energy, tunnelling or entropy. The periodic cell has 141 sites and one defect, 9.0 Å from its images. Its size is fixed, as are the atoms at its second interface, 14.2 Å away through the MoSi2 and 9.4 Å on the other side. The perfect crystal's cell has 81 sites, and meshes that are about as dense. The perfect crystal's lowest form was also relaxed in r²SCAN in a cell of 432 sites. That changes its lowest energy by -0.36 eV in r²SCAN, -0.28 eV in PBEsol and -0.29 eV in RPBE, and the segregation energies count from there. The perfect crystal's barriers are still the smaller cell's. A learned potential proposed the defect's forms and the hops between them, some of several atoms at once, from 4.5 Å into the MoSi2, where heights are negative, to 1.0 Å beyond the interface. The guest wasn't tried on the sites of the TiN or inside that, where it may lie lower. An optimiser of ours then relaxed on r²SCAN's forces the forms that might be lowest, and the forms and saddles of the lowest routes, aiming at 0.03 eV/Å, on 6 k-points and with a Gaussian smearing of 0.25 eV. Those runs had no spin. It passed by those of the host's hops that the potential, corrected by the case's DFT results, put about 0.3 eV or more under their route's top. Hops in which atoms pass from site to site in a ring round the cell, or that take an antisite about half its width from the rest of the defect, were left out. Each relaxed hop was traced from end to end, in steps that move no atom by more than about 1 Å, so a short one may have no points but its ends and its top. No frequencies were calculated. Each energy is a single point on 35 k-points, with a search for lower electronic states, extrapolated from a smearing of 0.15 eV. There the program solves a few k-points and interpolates to the rest, and the search's trials take a coarser mesh. The other methods are such single points on r²SCAN's deciding structures, on 35 k-points, scaled to their own volume of MoSi2: PBEsol (480 eV, lengths × 0.9978) and RPBE (480 eV, lengths × 1.0101). Lengths, charges and moments are r²SCAN's. A route is a chain of hops that carries P on without end, at least partly along the named direction, and its migration barrier is its highest point over that defect's lowest form. A guest and its vacancy or extra atom travel together, within about half the cell's width, so routes on which they part are left out. Of the host's atoms only Si was sent from site to site, so forms and routes with antisites weren't sought, though any that turned up count. They could raise or lower the barrier. Each migration barrier counts from the lowest state in its own cell, so where the interface binds the mover it can have a higher one than the crystal and still carry more.", "known_errors": "In random cases without a gap, a second search, twice as hard and on another potential, changed the easiest direction's value by 0.03 eV on average (2% of the mean value), and by over 0.1 eV in 4 of 32, and the other direction's by 0.02 eV on average (1% of the mean value), and by over 0.1 eV in 3 of 32. In tests, mostly of metals' grain boundaries, a new search in a cell of about twice the area changed the easiest direction's value by 0.15 eV on average (8% of the mean value), and by over 0.1 eV in 7 of 12, and the other direction's by 0.13 eV on average (6% of the mean value), and by over 0.1 eV in 3 of 11. One ordered boundary or interface at 0 K isn't a real one, which is more disordered and has many routes. In MoSi2 and WSi2 a defect's energy can converge slowly with the cell's size. So a weak binding's sign may differ at a lower coverage. ", "lab_check": "This sort missed its lab check, of activation energies along wires' interfaces. Differences between liners or caps were off by 0.39 eV, or 128% of their measured size. Real liners and caps are often amorphous, and ours are crystals.", "clean_interface": {"method": "r²SCAN", "surface_cells_of_wire_and_partner": [4, 9], "angle_between_their_shortest_lattice_vectors_deg": 0.1, "wire_strain_percent": 0, "partner_principal_strains_percent": [0.9, 0.6], "wire_thickness_A": 14.2, "partner_thickness_A": 9.4, "wire_atoms_in_a_full_layer": 12, "wire_atoms_added_at_the_interface": 6, "wires_outer_layers": [{"atoms": 6, "spacing_from_the_partners_first_layer_A": 0.97}, {"atoms": 12, "spacing_from_the_partners_first_layer_A": 3.25}], "pairs_across_the_interface": {"Mo-N": {"shortest_A": 2.11, "within_2.7_A": {"pairs_per_nm2": 8.5, "mean_A": 2.15}}, "Mo-Ti": {"shortest_A": 2.66, "within_3.77_A": {"pairs_per_nm2": 8.5, "mean_A": 2.81}}, "Si-N": {"shortest_A": 1.81, "within_2.18_A": {"pairs_per_nm2": 16.9, "mean_A": 1.86}}, "Si-Ti": {"shortest_A": 2.41, "within_3.25_A": {"pairs_per_nm2": 14.1, "mean_A": 2.8}}}, "work_of_separation_J_m2": 3.15, "parted_face": "The faces keep the interface's own arrangement or number of atoms, so they aren't both perfect.", "work_of_adhesion_against_a_perfect_face_J_m2": 2.27, "work_of_parting_one_layer_within_the_wire_J_m2": 4.23, "found_by": "learned potentials' searches over translations and the number of the wire's formula units, with the lowest forms relaxed in r²SCAN. The orientation and termination were chosen, and the interface was kept sharp."}, "in_the_perfect_crystal": [{"defect": "P in place of Si, with one Si vacancy", "searched": {"PET-MAD": {"starts": 42, "forms": 12, "paths": 32}, "r²SCAN": {"forms": 6, "paths": 5}}, "forms": [{"form": "A", "P": {"neighbours_A": {"Mo": [2.52, 2.52, 2.52, 2.52, 2.79], "Si": [2.74, 2.74, 2.74, 2.74, 3.22, 3.22, 3.22, 3.22]}, "next_atom_beyond_those_A": 3.94, "Voronoi_volume_A3": 15.0, "from_the_nearest_Si_site_A": 0.2, "Bader_charge_e": -0.76}, "emptiest_Si_site_before_it_was_emptied": {"neighbours_A": {"Si": [2.58, 2.63, 2.63, 2.63, 2.63, 3.2, 3.2, 3.2, 3.2], "Mo": [2.6, 2.6, 2.6, 2.6, 2.62]}, "next_atom_beyond_those_A": 4.11, "Voronoi_volume_A3": 13.4}, "nearest_atom_to_that_site_now_A": 2.37, "P_to_that_A": 2.37, "over_the_lowest_form_eV": {"r²SCAN": 0.0}}, {"form": "B", "P": {"neighbours_A": {"Mo": [2.5, 2.59, 2.59, 2.62, 2.68], "Si": [2.62, 2.62, 2.62, 2.75, 3.06, 3.06, 3.3, 3.3]}, "next_atom_beyond_those_A": 4.05, "Voronoi_volume_A3": 14.7, "from_the_nearest_Si_site_A": 0.12, "Bader_charge_e": -0.73}, "emptiest_Si_site_before_it_was_emptied": {"neighbours_A": {"Si": [2.58, 2.63, 2.63, 2.63, 2.63, 3.2, 3.2, 3.2, 3.2], "Mo": [2.6, 2.6, 2.6, 2.6, 2.62]}, "next_atom_beyond_those_A": 4.11, "Voronoi_volume_A3": 13.4}, "nearest_atom_to_that_site_now_A": 2.45, "P_to_that_A": 2.52, "over_the_lowest_form_eV": {"r²SCAN": 0.2}}, {"form": "C", "P": {"neighbours_A": {"Mo": [2.52, 2.56, 2.56, 2.56, 2.62], "Si": [2.59, 2.67, 2.67, 2.67, 2.78, 3.22, 3.22, 3.23, 3.23]}, "next_atom_beyond_those_A": 4.09, "Voronoi_volume_A3": 13.5, "from_the_nearest_Si_site_A": 0.02, "Bader_charge_e": -0.75}, "emptiest_Si_site_before_it_was_emptied": {"neighbours_A": {"Si": [2.58, 2.63, 2.63, 2.63, 2.63, 3.2, 3.2, 3.2, 3.2], "Mo": [2.6, 2.6, 2.6, 2.6, 2.62]}, "next_atom_beyond_those_A": 4.11, "Voronoi_volume_A3": 13.4}, "nearest_atom_to_that_site_now_A": 2.44, "P_to_that_A": 4.53, "over_the_lowest_form_eV": {"r²SCAN": 0.26}}, {"form": "D", "P": {"neighbours_A": {"Mo": [2.55, 2.55, 2.57, 2.57, 2.62], "Si": [2.59, 2.67, 2.67, 2.7, 2.7]}, "next_atom_beyond_those_A": 3.19, "Voronoi_volume_A3": 13.5, "from_the_nearest_Si_site_A": 0.03, "Bader_charge_e": -0.76}, "emptiest_Si_site_before_it_was_emptied": {"neighbours_A": {"Si": [2.58, 2.63, 2.63, 2.63, 2.63, 3.2, 3.2, 3.2, 3.2], "Mo": [2.6, 2.6, 2.6, 2.6, 2.62]}, "next_atom_beyond_those_A": 4.11, "Voronoi_volume_A3": 13.4}, "nearest_atom_to_that_site_now_A": 2.46, "P_to_that_A": 5.24, "over_the_lowest_form_eV": {"r²SCAN": 0.28}}, {"form": "E", "P": {"neighbours_A": {"Si": [2.33, 2.33], "Mo": [2.37, 2.37]}, "next_atom_beyond_those_A": 2.8, "Voronoi_volume_A3": 16.2, "from_the_nearest_Si_site_A": 1.42, "Bader_charge_e": -0.96}, "emptiest_Si_site_before_it_was_emptied": {"neighbours_A": {"Si": [2.58, 2.63, 2.63, 2.63, 2.63, 3.2, 3.2, 3.2, 3.2], "Mo": [2.6, 2.6, 2.6, 2.6, 2.62]}, "next_atom_beyond_those_A": 4.11, "Voronoi_volume_A3": 13.4}, "nearest_atom_to_that_site_now_A": 1.43, "P_to_that_A": 1.43, "over_the_lowest_form_eV": {"r²SCAN": 0.72}}], "main_hops": [{"hop": 1, "between_forms": ["B", "E"], "atoms_that_move_A": [["P", 1.32]], "P_at_the_top": {"neighbours_A": {"Mo": [2.33, 2.38, 2.66], "Si": [2.36, 2.48, 2.86]}, "next_atom_beyond_those_A": 2.99, "Voronoi_volume_A3": 16.2, "Bader_charge_e": -0.74}, "top_over_its_two_ends_eV": {"r²SCAN": [0.57, 0.04]}, "top_over_the_lowest_form_eV": {"r²SCAN": 0.76}}, {"hop": 2, "between_forms": ["B", "C"], "atoms_that_move_A": [["Si", 2.29]], "Si_at_the_top": {"neighbours_A": {"Mo": [2.36, 2.36], "Si": [2.55, 2.56, 2.65, 2.65]}, "next_atom_beyond_those_A": 3.15, "Voronoi_volume_A3": 16.5, "Bader_charge_e": 0.09}, "top_over_its_two_ends_eV": {"r²SCAN": [0.57, 0.5]}, "top_over_the_lowest_form_eV": {"r²SCAN": 0.76}}, {"hop": 3, "between_forms": ["D", "one that isn't listed"], "atoms_that_move_A": [["Si", 2.33]], "Si_at_the_top": {"neighbours_A": {"Mo": [2.36, 2.36], "Si": [2.55, 2.55, 2.63, 2.65]}, "next_atom_beyond_those_A": 3.15, "Voronoi_volume_A3": 16.4, "Bader_charge_e": 0.09}, "top_over_the_lowest_form_eV": {"r²SCAN": 0.82}}, {"hop": 4, "between_forms": ["D", "C"], "atoms_that_move_A": [["Si", 2.34]], "Si_at_the_top": {"neighbours_A": {"Mo": [2.36, 2.36], "Si": [2.48, 2.49, 2.69, 2.72]}, "next_atom_beyond_those_A": 3.06, "Voronoi_volume_A3": 16.4, "Bader_charge_e": 0.07}, "top_over_its_two_ends_eV": {"r²SCAN": [0.57, 0.59]}, "top_over_the_lowest_form_eV": {"r²SCAN": 0.86}}], "lowest_route_in_any_direction": {"hops_in_a_repeat": 16, "repeat_A": 3.2, "highest_hop": 4, "migration_barrier_eV": {"r²SCAN": 0.86, "PBEsol": 0.82, "RPBE": 0.77}}}], "at_the_interface": [{"defect": "P in place of Si, with one Si vacancy", "searched": {"PET-MAD": {"starts": 233, "forms": 238, "paths": 338}, "r²SCAN": {"forms": 28, "paths": 19, "further_tops_looked_at": 11}}, "forms": [{"form": "A", "P": {"height_A": -1.95, "neighbours_A": {"Mo": [2.37, 2.44, 2.59, 2.67, 2.69], "Si": [2.53, 2.56, 2.68, 2.93]}, "next_atom_beyond_those_A": 3.17, "Voronoi_volume_A3": 14.1, "from_the_nearest_Si_site_A": 0.05, "Bader_charge_e": -0.78}, "emptiest_Si_site_before_it_was_emptied": {"height_A": 0.32, "neighbours_A": {"N": [1.83, 1.83, 1.84]}, "next_atom_beyond_those_A": 2.43, "Voronoi_volume_A3": 11.6}, "nearest_atom_to_that_site_now_A": 1.88, "P_to_that_A": 3.91, "over_the_lowest_form_eV": {"r²SCAN": 0.0}}, {"form": "B", "P": {"height_A": -2.13, "neighbours_A": {"Si": [2.49, 2.69, 2.71, 2.98, 3.03, 3.04, 3.07, 3.15], "Mo": [2.5, 2.5, 2.52, 2.57]}, "next_atom_beyond_those_A": 3.62, "Voronoi_volume_A3": 15.5, "from_the_nearest_Si_site_A": 0.08, "Bader_charge_e": -0.73}, "emptiest_Si_site_before_it_was_emptied": {"height_A": -2.0, "neighbours_A": {"Si": [2.54, 2.59, 2.61, 2.64], "Mo": [2.57, 2.61, 2.61, 2.62]}, "next_atom_beyond_those_A": 3.19, "Voronoi_volume_A3": 15.6}, "nearest_atom_to_that_site_now_A": 2.48, "P_to_that_A": 2.6, "over_the_lowest_form_eV": {"r²SCAN": 0.87}}, {"form": "C", "P": {"height_A": -2.43, "neighbours_A": {"Mo": [2.33, 2.36], "Si": [2.36, 2.36]}, "next_atom_beyond_those_A": 2.77, "Voronoi_volume_A3": 17.7, "from_the_nearest_Si_site_A": 1.29, "Bader_charge_e": -0.87}, "emptiest_Si_site_before_it_was_emptied": {"height_A": -2.07, "neighbours_A": {"Mo": [2.55, 2.55, 2.57, 2.58], "Si": [2.55, 2.64, 2.64, 2.64, 2.94, 2.94, 2.98, 3.14, 3.14]}, "next_atom_beyond_those_A": 3.57, "Voronoi_volume_A3": 13.9}, "nearest_atom_to_that_site_now_A": 1.47, "P_to_that_A": 1.47, "over_the_lowest_form_eV": {"r²SCAN": 1.1}}, {"form": "D", "P": {"height_A": -2.06, "neighbours_A": {"Mo": [2.47, 2.52, 2.55, 2.67], "Si": [2.54, 2.65, 2.7, 2.71]}, "next_atom_beyond_those_A": 3.16, "Voronoi_volume_A3": 15.6, "from_the_nearest_Si_site_A": 0.16, "Bader_charge_e": -0.73}, "emptiest_Si_site_before_it_was_emptied": {"height_A": 0.32, "neighbours_A": {"N": [1.83, 1.83, 1.84]}, "next_atom_beyond_those_A": 2.43, "Voronoi_volume_A3": 11.6}, "nearest_atom_to_that_site_now_A": 1.97, "P_to_that_A": 3.34, "host_atoms_well_off_their_sites": 2, "over_the_lowest_form_eV": {"r²SCAN": 1.41}}, {"form": "E", "P": {"height_A": -2.18, "neighbours_A": {"Si": [2.36, 2.52, 2.6, 2.72], "Mo": [2.43, 2.51, 2.54, 2.59]}, "next_atom_beyond_those_A": 3.03, "Voronoi_volume_A3": 13.9, "from_the_nearest_Si_site_A": 0.26, "Bader_charge_e": -0.92}, "emptiest_Si_site_before_it_was_emptied": {"height_A": 0.32, "neighbours_A": {"N": [1.83, 1.83, 1.84]}, "next_atom_beyond_those_A": 2.43, "Voronoi_volume_A3": 11.6}, "nearest_atom_to_that_site_now_A": 2.0, "P_to_that_A": 3.3, "host_atoms_well_off_their_sites": 2, "over_the_lowest_form_eV": {"r²SCAN": 1.65}}], "main_hops": [{"hop": 1, "between_forms": ["B", "C"], "atoms_that_move_A": [["P", 1.41]], "P_at_the_top": {"height_A": -2.31, "neighbours_A": {"Mo": [2.35, 2.42, 2.58], "Si": [2.35, 2.6]}, "next_atom_beyond_those_A": 3.01, "Voronoi_volume_A3": 17.0, "Bader_charge_e": -0.7}, "top_over_its_two_ends_eV": {"r²SCAN": [0.55, 0.32]}, "top_over_the_lowest_form_eV": {"r²SCAN": 1.42}}, {"hop": 2, "between_forms": ["D", "E"], "atoms_that_move_A": [["Si", 1.36]], "Si_at_the_top": {"height_A": -0.25, "neighbours_A": {"N": [1.84]}, "next_atom_beyond_those_A": 2.35, "Voronoi_volume_A3": 14.3, "Bader_charge_e": 1.09}, "top_over_its_two_ends_eV": {"r²SCAN": [0.53, 0.29]}, "top_over_the_lowest_form_eV": {"r²SCAN": 1.94}}], "lowest_route_along_[-111]": {"hops_in_a_repeat": 32, "repeat_A": {"[-111]": 4.54, "the normal to [-111]": 7.84}, "highest_hop": 2, "migration_barrier_eV": {"r²SCAN": 1.94, "PBEsol": 1.86, "RPBE": 1.88}}, "lowest_route_along_the_normal_to_[-111]": {"hops_in_a_repeat": 32, "repeat_A": {"[-111]": 4.54, "the normal to [-111]": 7.84}, "highest_hop": 2, "migration_barrier_eV": {"r²SCAN": 1.94, "PBEsol": 1.86, "RPBE": 1.88}}}], "result": {"in the perfect crystal": {"migration_barrier_eV": {"r²SCAN": 0.86, "PBEsol": 0.82, "RPBE": 0.77}}, "along [-111]": {"migration_barrier_eV": {"r²SCAN": 1.94, "PBEsol": 1.86, "RPBE": 1.88}}, "along the normal to [-111]": {"migration_barrier_eV": {"r²SCAN": 1.94, "PBEsol": 1.86, "RPBE": 1.88}}, "segregation_energy_eV_negative_if_bound": {"r²SCAN": -1.21, "PBEsol": -0.93, "RPBE": -1.18}, "easiest_top_over_the_lowest_state_in_the_perfect_crystal_eV": {"r²SCAN": 0.73, "PBEsol": 0.93, "RPBE": 0.7}, "easiest_direction_less_the_perfect_crystal_eV": {"r²SCAN": 1.08, "PBEsol": 1.03, "RPBE": 1.11}, "agreement": "The methods agree on the sign. In r²SCAN, PBEsol and RPBE the migration barrier is higher along the interface. They span 0.08 eV, or 7% of the largest.", "with_the_segregation_energy_counted": {"about": "That difference plus the segregation energy is the change in the activation energy of the flux that this defect carries, while it's dilute and in equilibrium with the perfect crystal. A strongly bound one soon fills its sites, and then gains less. Another defect may carry more.", "easiest_direction_less_the_perfect_crystal_eV": {"r²SCAN": -0.13, "PBEsol": 0.1, "RPBE": -0.07}, "agreement": "The methods disagree on the sign. In r²SCAN and RPBE that flux has a lower activation energy along the interface. In PBEsol that flux has a higher activation energy along the interface. They span 0.23 eV, or 177% of the largest."}, "log10_rates": {"about": "The common logarithm of (kT/h) exp(−E/kT), per second, with that migration barrier as E. The prefactor is assumed, and entropies and correlation are left out, so it may be off by a few powers of ten. It's for a defect that is already there.", "at_100_C": {"easiest direction": {"r²SCAN": -13.3, "PBEsol": -12.2, "RPBE": -12.5, "spread": 1.1}, "perfect crystal": {"r²SCAN": 1.3, "PBEsol": 1.8, "RPBE": 2.5, "spread": 1.2}}, "at_400_C": {"easiest direction": {"r²SCAN": -1.4, "PBEsol": -0.8, "RPBE": -0.9, "spread": 0.6}, "perfect crystal": {"r²SCAN": 6.7, "PBEsol": 7.0, "RPBE": 7.4, "spread": 0.7}}}}, "structures": {"of": "P in place of Si, with one Si vacancy, at the interface, relaxed in r²SCAN", "cell_A": [[9.0347, 0.0, 0.0], [4.4959, 7.8367, 0.0], [1.022, 0.5919, 23.6454]], "interface_at_z_A": 11.82, "symbols": "Mo Mo Mo Mo Ti Ti Ti Ti Ti Ti Ti Ti Ti N N N N N N N N N Si Si Si Si Si Si Si Si Mo Mo Mo Mo Mo Mo Mo Mo Mo Mo Mo Mo Mo Mo Mo Mo Mo Mo Mo Mo N N N N N N N N N Ti Ti Ti Ti Ti Ti Ti Ti Ti N N N N N N N N N Ti Ti Ti Ti Ti Ti Ti Ti Ti N N N N N N N N N Mo Mo Si Si Si Si Si Si Si Si Si Si Si Si Si Si Si Si Si Si Si Si Si Si Si Si Si Si Si Si Si Si Si Si Si Si Si Si Si Si Si Si Si Si P", "lowest_form_A": [[4.51, 1.83, 22.25], [9.05, 1.76, 21.85], [6.72, 5.64, 22.26], [11.35, 5.63, 22.25], [7.48, 6.09, 19.26], [4.51, 0.9, 19.25], [5.97, 3.5, 19.18], [10.53, 6.09, 19.25], [7.52, 0.87, 19.2], [9.01, 3.48, 19.15], [4.49, 6.07, 19.18], [1.48, 0.88, 19.15], [2.99, 3.49, 19.2], [9.01, 5.1, 20.23], [10.59, 7.89, 20.31], [7.52, 2.63, 20.37], [12.02, 5.24, 20.22], [13.54, 7.84, 20.37], [10.52, 2.62, 20.31], [6.03, 5.24, 20.21], [7.39, 7.9, 20.23], [4.51, 2.61, 20.22], [6.8, 3.04, 22.03], [4.54, 4.38, 22.4], [11.23, 3.02, 22.0], [9.05, 4.55, 21.96], [8.98, 6.95, 22.47], [6.93, 8.21, 21.96], [13.53, 7.01, 22.03], [11.17, 8.22, 22.04], [9.13, 7.04, 0.83], [4.58, 7.04, 0.75], [6.86, 3.1, 0.75], [2.33, 3.1, 0.83], [10.23, 5.07, 3.06], [5.71, 5.07, 3.06], [7.99, 1.15, 3.04], [3.47, 1.15, 3.06], [2.32, 3.1, 5.33], [6.84, 3.1, 5.32], [4.57, 7.02, 5.31], [9.09, 7.03, 5.31], [3.43, 1.13, 7.59], [7.99, 1.15, 7.62], [5.68, 5.05, 7.56], [10.21, 5.06, 7.57], [9.07, 7.05, 9.69], [4.59, 6.94, 9.83], [6.76, 3.16, 9.83], [2.29, 3.06, 9.84], [4.67, 2.7, 13.14], [5.85, 5.14, 12.99], [7.63, 7.81, 13.05], [7.39, 2.72, 13.13], [9.04, 5.36, 13.05], [10.4, 7.78, 13.21], [10.65, 2.66, 12.98], [12.19, 5.34, 13.14], [13.57, 7.69, 13.12], [3.08, 1.82, 14.07], [4.48, 4.35, 14.4], [6.12, 7.02, 14.29], [6.04, 1.68, 14.25], [7.62, 4.43, 14.29], [9.02, 6.97, 14.54], [9.02, 1.74, 14.16], [10.62, 4.38, 14.07], [11.98, 7.03, 14.24], [4.52, 0.92, 15.53], [6.03, 3.52, 15.54], [7.5, 6.1, 15.56], [7.54, 0.88, 15.49], [9.04, 3.5, 15.46], [10.56, 6.08, 15.53], [1.53, 0.88, 15.45], [3.0, 3.49, 15.47], [4.53, 6.11, 15.53], [7.52, 7.84, 16.74], [4.51, 2.6, 16.73], [6.06, 5.26, 16.72], [10.54, 7.86, 16.79], [7.51, 2.6, 16.7], [9.02, 5.25, 16.74], [13.51, 7.84, 16.71], [10.56, 2.63, 16.62], [12.02, 5.24, 16.73], [9.02, 6.98, 17.99], [6.03, 1.76, 17.95], [7.52, 4.35, 17.93], [12.04, 6.98, 17.95], [9.02, 1.75, 17.92], [10.53, 4.34, 17.93], [6.0, 6.98, 17.93], [2.99, 1.76, 17.93], [4.5, 4.36, 17.95], [9.02, 3.38, 12.03], [1.43, 0.91, 11.95], [6.9, 0.52, 0.73], [4.61, 1.8, 0.78], [2.35, 0.53, 0.78], [9.09, 1.79, 0.66], [9.14, 4.4, 0.78], [6.83, 5.71, 0.87], [4.62, 4.43, 0.83], [11.36, 5.73, 0.78], [12.51, 6.39, 3.03], [10.23, 7.68, 3.06], [7.99, 6.39, 3.06], [5.69, 7.68, 3.04], [10.24, 2.46, 3.05], [7.97, 3.74, 3.04], [5.75, 2.46, 3.03], [3.43, 3.75, 3.05], [4.58, 4.41, 5.32], [11.34, 5.71, 5.31], [9.11, 4.41, 5.32], [6.82, 5.71, 5.31], [2.34, 0.5, 5.32], [9.09, 1.79, 5.33], [6.88, 0.51, 5.32], [4.58, 1.79, 5.31], [5.71, 2.45, 7.6], [3.4, 3.72, 7.6], [10.22, 2.46, 7.66], [7.95, 3.75, 7.61], [7.95, 6.35, 7.53], [5.68, 7.66, 7.59], [12.48, 6.36, 7.6], [10.22, 7.68, 7.56], [6.81, 0.46, 9.87], [4.57, 1.8, 9.86], [8.87, 1.71, 10.09], [9.08, 4.54, 9.87], [6.83, 5.69, 9.79], [4.53, 4.39, 9.77], [11.31, 5.69, 9.86], [4.47, 6.11, 12.19], [9.12, 7.03, 12.13], [5.99, 3.46, 12.19], [2.46, 0.4, 9.87]], "top_of_the_easiest_route_A": [[4.51, 1.83, 22.25], [9.05, 1.76, 21.85], [6.72, 5.64, 22.26], [11.35, 5.63, 22.25], [7.48, 6.09, 19.26], [4.51, 0.9, 19.25], [5.97, 3.5, 19.18], [10.53, 6.09, 19.25], [7.52, 0.87, 19.2], [9.01, 3.48, 19.15], [4.49, 6.07, 19.18], [1.48, 0.88, 19.15], [2.99, 3.49, 19.2], [9.01, 5.1, 20.23], [10.59, 7.89, 20.31], [7.52, 2.63, 20.37], [12.02, 5.24, 20.22], [13.54, 7.84, 20.37], [10.52, 2.62, 20.31], [6.03, 5.24, 20.21], [7.39, 7.9, 20.23], [4.51, 2.61, 20.22], [6.8, 3.04, 22.03], [4.54, 4.38, 22.4], [11.23, 3.02, 22.0], [9.05, 4.55, 21.96], [8.98, 6.95, 22.47], [6.93, 8.21, 21.96], [13.53, 7.01, 22.03], [11.17, 8.22, 22.04], [9.14, 7.06, 0.82], [4.59, 7.06, 0.75], [6.88, 3.12, 0.75], [2.34, 3.13, 0.83], [10.25, 5.11, 3.06], [5.73, 5.11, 3.06], [8.01, 1.19, 3.04], [3.49, 1.18, 3.06], [2.34, 3.16, 5.32], [6.88, 3.16, 5.3], [4.6, 7.09, 5.32], [9.12, 7.08, 5.32], [3.53, 1.23, 7.54], [8.01, 1.24, 7.59], [5.72, 5.12, 7.56], [10.23, 5.13, 7.59], [9.2, 7.15, 9.8], [4.51, 7.0, 9.83], [6.76, 3.21, 9.8], [2.37, 3.13, 9.86], [4.62, 2.5, 12.97], [5.81, 5.07, 12.97], [7.51, 7.9, 13.12], [7.37, 2.68, 13.11], [9.12, 5.29, 13.02], [10.48, 7.67, 13.2], [10.57, 2.63, 13.07], [12.15, 5.27, 13.13], [13.53, 7.61, 13.16], [2.99, 1.81, 14.24], [4.45, 4.3, 14.37], [6.1, 7.01, 14.26], [6.03, 1.63, 14.23], [7.57, 4.4, 14.28], [8.99, 6.95, 14.45], [8.98, 1.71, 14.15], [10.61, 4.31, 14.14], [12.02, 6.96, 14.33], [4.51, 0.87, 15.51], [6.02, 3.47, 15.5], [7.49, 6.08, 15.52], [7.52, 0.85, 15.5], [9.02, 3.48, 15.45], [10.53, 6.06, 15.53], [1.49, 0.86, 15.47], [2.98, 3.48, 15.5], [4.52, 6.06, 15.53], [7.52, 7.8, 16.72], [4.5, 2.59, 16.72], [6.04, 5.23, 16.7], [10.52, 7.84, 16.78], [7.5, 2.57, 16.69], [9.01, 5.24, 16.73], [13.5, 7.83, 16.71], [10.54, 2.62, 16.66], [12.01, 5.18, 16.73], [9.01, 6.96, 17.98], [6.02, 1.74, 17.95], [7.52, 4.34, 17.92], [12.03, 6.97, 17.95], [9.01, 1.73, 17.93], [10.52, 4.33, 17.94], [6.0, 6.96, 17.93], [2.99, 1.74, 17.93], [4.5, 4.34, 17.95], [8.97, 3.32, 11.96], [1.28, 0.93, 11.93], [6.91, 0.54, 0.73], [4.62, 1.82, 0.78], [2.35, 0.55, 0.78], [9.1, 1.81, 0.67], [9.15, 4.42, 0.78], [6.84, 5.73, 0.87], [4.63, 4.45, 0.83], [11.37, 5.75, 0.78], [12.53, 6.43, 3.04], [10.24, 7.72, 3.07], [8.01, 6.42, 3.07], [5.71, 7.72, 3.04], [10.26, 2.5, 3.06], [7.99, 3.78, 3.04], [5.76, 2.5, 3.03], [3.45, 3.78, 3.06], [4.62, 4.48, 5.33], [11.37, 5.77, 5.32], [9.14, 4.47, 5.33], [6.85, 5.77, 5.33], [2.36, 0.55, 5.31], [9.12, 1.85, 5.34], [6.9, 0.56, 5.3], [4.6, 1.85, 5.33], [5.76, 2.53, 7.53], [3.44, 3.83, 7.59], [10.28, 2.5, 7.7], [7.98, 3.84, 7.61], [7.98, 6.48, 7.62], [5.74, 7.75, 7.67], [12.51, 6.44, 7.6], [10.28, 7.74, 7.56], [6.89, 0.57, 9.85], [3.65, 0.83, 11.57], [9.06, 1.77, 9.94], [9.02, 4.58, 9.85], [6.83, 5.97, 9.83], [4.59, 4.5, 9.78], [11.37, 5.72, 9.85], [4.42, 6.06, 12.18], [9.83, 6.56, 12.01], [5.97, 3.4, 12.14], [4.55, 1.88, 9.67]]}, "run_times": ["search for forms and paths on the learned potential PET-MAD (140 atoms): 2,700 s on 16 vCPUs (AMD EPYC).", "r²SCAN relaxations of forms, paths and saddles in the DFT code, 16 runs (140 atoms): 15 to 239 s each on one H100.", "force constants on the learned potential PET-MAD, from which DFT's optimiser starts, 11 runs (140 atoms): 52 to 413 s each on 8 vCPUs (AMD EPYC, Intel Xeon).", "search for forms and paths on the learned potential PET-MAD, 19 runs (80 to 140 atoms): 3 to 1,649 s each on 8 vCPUs (AMD EPYC, Intel Xeon).", "r²SCAN single point, with a search for lower electronic states, in the DFT code, 9 runs (140 to 432 atoms): 42 to 69 s each on one H100.", "PBEsol stresses of the perfect crystal, for its lattice, in the DFT code (3 atoms): 20 s on 16 vCPUs (AMD EPYC).", "PBEsol single point, with a search for lower electronic states, in the DFT code, 4 runs (140 to 432 atoms): 20 to 35 s each on one H100.", "RPBE stresses of the perfect crystal, for its lattice, in the DFT code (3 atoms): 19 s on 16 vCPUs (AMD EPYC).", "RPBE single point, with a search for lower electronic states, in the DFT code, 4 runs (140 to 432 atoms): 22 to 32 s each on one H100.", "r²SCAN single point, with a search for lower electronic states, in the DFT code (141 atoms): 39 s on one H200.", "PBEsol single point, with a search for lower electronic states, in the DFT code (141 atoms): 22 s on one H200.", "RPBE single point, with a search for lower electronic states, in the DFT code (141 atoms): 22 s on one H200.", "r²SCAN relaxations of forms, paths and saddles in the DFT code, 9 runs (80 atoms): 97 to 541 s each on 8 vCPUs (AMD EPYC 9755, Intel Xeon).", "r²SCAN single point, with a search for lower electronic states, in the DFT code, 12 runs (80 to 81 atoms): 231 to 560 s each on 8 vCPUs (AMD EPYC, AMD EPYC 9755, Intel Xeon).", "PBEsol single point, with a search for lower electronic states, in the DFT code, 6 runs (80 to 81 atoms): 78 to 269 s each on 8 vCPUs (AMD EPYC, AMD EPYC 9755, Intel Xeon).", "RPBE single point, with a search for lower electronic states, in the DFT code, 6 runs (80 to 81 atoms): 99 to 329 s each on 8 vCPUs (AMD EPYC, AMD EPYC 9755, Intel Xeon).", "r²SCAN relaxation (80 atoms): 79 s on 8 vCPUs (AMD EPYC 9755).", "rev-vdW-DF2 stresses of the perfect crystal, for its lattice, in the DFT code (3 atoms): 36 s on 16 vCPUs (Intel Xeon).", "rev-vdW-DF2 single point, with a search for lower electronic states, in the DFT code, 2 runs (80 to 81 atoms): 112 to 173 s each on 8 vCPUs (AMD EPYC, AMD EPYC 9755).", "r²SCAN relaxation (431 atoms): 16 s on one H100.", "rev-vdW-DF2 single point, with a search for lower electronic states, in the DFT code, 2 runs (431 to 432 atoms): 25 to 34 s each on one H100."]}